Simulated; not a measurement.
{"material": "Pm-3m NiAl(110) on F-43m TiCoSb(110)", "family": "metals on semiconductors and insulators", "design": {"substrate": "TiCoSb", "film": "NiAl", "fit": 1}, "method": "One abrupt interface between two stoichiometric slabs in vacuum, at 0 K, with the film strained to the substrate. Each crystal was relaxed beforehand in r²SCAN+rVV10 in VASP. The learned potential PET-MAD ranked its faces and endings, and with D3 chose the arrangement, and but for a ferromagnet set the film's thinning and inner displacements and each slab's far face, which DFT holds as they are. r²SCAN+rVV10 in our DFT code (PAW, 480 eV, dipole correction) relaxed up to 6 Å on each side of the interface, and the same atoms of each slab alone, for up to three pairs of endings. The values are those of the pair with the highest work of separation less what its two cuts cost in the potential. Band edges are those of the unstrained bulk crystals in HSE06, plus any spin–orbit shift from r²SCAN in VASP, lined up by the atoms' potentials in each slab's middle, and followed to the interface along any field there.", "check_against_measurements": {"summary": "The barriers were compared with published measurements on 249 pairs, whatever face was measured and with a pair's two barriers related by its measured gap, and were 0.45 eV off for electrons and 0.53 for holes (root mean square), with the largest misses on wide gaps. Their differences between two substrates under one metal beat predicting none, though for electrons only narrowly without the gaps of over 5 eV, but those between two metals on one substrate didn't: they were 0.44 eV off against 0.38, though 70% of those measured at 0.2 eV or more had the right sign. The works were compared with those of 62 pairs, mostly from liquid drops on ceramics or glass and then raised by 28% (the median by which the solid metals' calculated surface energies exceed their liquids' measured surface tensions), and were 0.76 J/m² too high on average, most of all on nitrides, SiC and diamond, and their differences were worse than predicting none (1.04 against 0.54 J/m²). The dipole is unchecked. Where two metals' barriers were calculated to differ by 0.65 eV or more, the measured difference was typically a third of that, so a ranking of metals is the calculation's, and may not hold in real contacts. The 25 electron barriers that were calculated at 0.6 eV or less, with 1.5 eV or more for holes, were 0.5 eV too low on average. About a fifth of the library was added after this comparison: most of its magnets, ordered alloys and semimetals, every crystal of over 24 atoms, and those with Pr, Nd or a noble gas. Eleven electron barriers with those metals, seven of them Cr's, were then 0.77 eV off, or 0.43 without Cr on BN, which was 2.2 eV too low. Three more were stopped unfinished.", "properties": {"electron barrier": {"bar": "missed, with an error in a change of substrate of 0.63 eV, against a bar of 0.40 and 1.31 for predicting no change", "least_change_taken_as_resolved": "0.65 eV"}, "hole barrier": {"bar": "missed, with an error in a change of substrate of 0.80 eV, against a bar of 0.40 and 1.71 for predicting no change", "least_change_taken_as_resolved": "0.8 eV"}}, "failed": {"a barrier's change between two metals on one substrate": "an error of 0.44 eV, against a bar of 0.40 and 0.38 for predicting no change", "work of separation": "an error in a change of 1.04 J/m², against a bar of 0.45 and 0.54 for predicting no change"}}, "known_limit": "Against measurements of liquid metals on crystals with a gap, this method's works of separation did worse than predicting no change. They are those of ideal, clean faces, and can be many times the measured ones, above all on diamond, SiC and nitrides. Our DFT code often warns that a k-mesh, which is shifted off Γ, lacks the crystal's symmetry. For 107 bulk crystals with that warning, the HSE06 gaps were within 0.1 eV of VASP's. Its effect on the slabs is untested.", "warnings": ["Nothing tests whether the two crystals would react, or whether this interface could be grown. Other faces, endings or oxygen contents can give very different values."], "caution": "Some of these results are doubtful; see the notes after them.", "substrate": {"formula": "TiCoSb", "space_group": "F-43m", "lattice_lengths_A": [5.84, 5.84, 5.84], "face": "(110)", "cells_in_the_ending": 1, "outer_planes_before_relaxing": "TiCoSb, TiCoSb at 2.1 Å", "hse06_gap_eV": 1.4, "spin_orbit_coupling_included": true, "bare_ionisation_energy_eV": 4.84, "bare_electron_affinity_eV": 3.44}, "film": {"formula": "NiAl", "space_group": "Pm-3m", "lattice_lengths_A": [2.857, 2.857, 2.857], "face": "(110)", "cells_in_the_ending": 1, "outer_planes_before_relaxing": "NiAl, NiAl at 2.0 Å", "bare_work_function_eV": 4.93}, "fit": "2 cells of NiAl(110) on 1 of TiCoSb(110), with [1-10] along [1-10], in 24.1 Å² and 57 atoms; the film is strained by +2.2% and +2.2% in the plane and −1.0% along its normal", "values": {"electron_barrier_eV": 0.36, "hole_barrier_eV": 1.04, "work_of_separation_J_per_m2": 3.49, "shortest_distance_across_A": 2.46, "interface_dipole_eV": 1.14}, "standard_errors": {}, "definitions": {"electron_barrier_eV": "The substrate's conduction edge less the Fermi level.", "hole_barrier_eV": "The Fermi level less the substrate's valence edge.", "work_of_separation_J_per_m2": "The energy to part the interface into two relaxed slabs, with the film still strained.", "shortest_distance_across_A": "The shortest distance between an atom of the substrate and one of the film.", "interface_dipole_eV": "How far joining raises the film's levels against the substrate's, from where a common vacuum level puts them."}, "search": ["the learned potential PET-MAD, with D3's dispersion, relaxed 32 placings, and has a work of separation of 3.54 J/m² for this one", "TiCoSb ends, before relaxing and in one cell of its face, in TiCoSb, TiCoSb at 2.1 Å", "NiAl ends, before relaxing and in one cell of its face, in NiAl, NiAl at 2.0 Å"], "other_endings": [], "bonding": "shortest distance across 2.46 Å (Al–Co, the film's atom first); contacts within 1.17 times their covalent radii and 0.7 Å of both atoms' shortest: Al–Co 8.3 per nm² at 2.46–2.50 Å, Ni–Ti 8.3 per nm² at 2.54–2.59 Å, Ni–Sb 8.3 per nm² at 2.56–2.65 Å, Ni–Co 8.3 per nm² at 2.90 Å, Al–Ti 8.3 per nm² at 2.91 Å, Al–Sb 8.3 per nm² at 2.97 Å", "structure": {"cell_A": [[4.129, 0.0, 0.0], [0.0, 5.84, 0.0], [0.0, 0.0, 46.08]], "symbols": "Ti Co Sb Ti Co Sb Ti Co Sb Ti Co Sb Ti Co Sb Ti Co Sb Ti Co Sb Ti Co Sb Ti Co Sb Ti Co Sb Ti Co Sb Ni Al Ni Al Ni Al Ni Al Ni Al Ni Al Ni Al Ni Al Ni Al Ni Al Ni Al Ni Al", "substrate_atoms": 33, "positions_from_the_learned_potential_A": [[4.13, 5.75, 6.94], [2.06, 4.3, 6.98], [4.13, 2.81, 6.63], [2.07, 2.92, 8.79], [4.13, 1.41, 8.86], [2.06, 5.84, 8.9], [0.0, 5.83, 10.93], [2.06, 4.37, 10.94], [4.13, 2.91, 10.89], [2.06, 2.92, 12.97], [0.0, 1.46, 12.97], [2.06, 0.0, 12.97], [0.0, 0.0, 15.03], [2.06, 4.38, 15.03], [0.0, 2.92, 15.03], [2.06, 2.92, 17.1], [0.0, 1.46, 17.1], [2.06, 0.0, 17.1], [0.0, 0.0, 19.16], [2.06, 4.38, 19.16], [0.0, 2.92, 19.16], [2.06, 2.92, 21.23], [0.0, 1.46, 21.23], [2.06, 0.0, 21.23], [0.0, 0.01, 23.27], [2.06, 4.38, 23.29], [4.13, 2.93, 23.27], [2.07, 2.93, 25.31], [4.13, 1.47, 25.31], [2.07, 0.0, 25.34], [0.0, 0.04, 27.32], [2.06, 4.46, 27.48], [4.13, 2.92, 27.37], [2.08, 4.5, 39.33], [0.01, 0.12, 39.45], [0.01, 4.5, 37.38], [2.08, 0.12, 37.43], [2.07, 4.5, 35.44], [0.01, 0.12, 35.43], [0.01, 4.5, 33.45], [2.07, 0.13, 33.45], [2.07, 4.51, 31.48], [0.01, 0.11, 31.46], [0.0, 4.55, 29.46], [2.07, 0.15, 29.4], [2.08, 1.58, 39.33], [0.01, 3.04, 39.45], [0.01, 1.58, 37.38], [2.08, 3.04, 37.43], [2.07, 1.58, 35.44], [0.01, 3.04, 35.43], [0.01, 1.57, 33.44], [2.07, 3.03, 33.44], [2.07, 1.57, 31.41], [0.01, 3.05, 31.47], [0.0, 1.52, 29.49], [2.07, 3.05, 29.51]], "relaxed_positions_A": [[4.13, 5.75, 6.94], [2.06, 4.3, 6.98], [4.13, 2.81, 6.63], [2.07, 2.92, 8.79], [4.13, 1.41, 8.86], [2.06, 5.84, 8.9], [0.0, 5.83, 10.93], [2.06, 4.37, 10.94], [4.13, 2.91, 10.89], [2.06, 2.92, 12.97], [0.0, 1.46, 12.97], [2.06, 0.0, 12.97], [0.0, 0.0, 15.03], [2.06, 4.38, 15.03], [0.0, 2.92, 15.03], [2.06, 2.92, 17.1], [0.0, 1.46, 17.1], [2.06, 0.0, 17.1], [0.0, 0.0, 19.16], [2.06, 4.38, 19.16], [0.0, 2.92, 19.16], [2.06, 2.92, 21.23], [0.0, 1.46, 21.23], [2.06, 0.0, 21.23], [0.0, 0.02, 23.29], [2.06, 4.39, 23.3], [4.13, 2.94, 23.28], [2.07, 2.94, 25.33], [4.13, 1.48, 25.32], [2.07, 0.02, 25.36], [0.0, 0.03, 27.38], [2.07, 4.45, 27.48], [4.13, 2.92, 27.38], [2.07, 4.47, 39.39], [0.01, 0.09, 39.51], [0.01, 4.47, 37.44], [2.07, 0.09, 37.49], [2.07, 4.47, 35.5], [0.0, 0.09, 35.49], [0.0, 4.46, 33.51], [2.07, 0.09, 33.49], [2.07, 4.47, 31.5], [0.0, 0.08, 31.5], [0.0, 4.49, 29.52], [2.07, 0.1, 29.44], [2.07, 1.55, 39.39], [0.01, 3.01, 39.51], [0.01, 1.55, 37.44], [2.07, 3.01, 37.49], [2.07, 1.55, 35.5], [0.0, 3.01, 35.49], [0.0, 1.55, 33.49], [2.07, 3.0, 33.48], [2.07, 1.54, 31.44], [0.0, 3.01, 31.51], [0.0, 1.5, 29.52], [2.07, 3.0, 29.52]], "largest_force_eV_per_A": 0.014}, "notes_on_the_results": {"warnings": ["The slab of TiCoSb carries a field, by which its levels are put 0.25 eV lower at the interface than in its middle. The values are less sure for that.", "Alone, the slab of TiCoSb has states deep in its gap, as a face that isn't fully reconstructed does. Its bare levels, the dipole and the work may therefore be far from a real surface's."]}, "run_times": ["structure search with the learned potential PET-MAD and D3 (57 atoms): 107 s on 16 vCPUs (AMD EPYC).", "r²SCAN+rVV10 potentials and edges of a bulk crystal in our DFT code (3 atoms): 10 s on 16 vCPUs (Intel Xeon).", "HSE06 band edges of a bulk crystal in our DFT code (3 atoms): 9 s on 16 vCPUs (AMD EPYC).", "r²SCAN+rVV10 relaxation of a slab in our DFT code, 3 runs (24 to 57 atoms): 43 to 123 s each on 16 vCPUs (AMD EPYC, Intel Xeon).", "r²SCAN+rVV10 single point of a slab in our DFT code, 3 runs (24 to 57 atoms): 28 to 109 s each on 16 vCPUs (AMD EPYC)."]}